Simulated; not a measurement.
{"material": "R-3m Pt₃Te₄(0001) on Pnma Sr₂Sn(101)", "family": "metals on semiconductors and insulators", "design": {"substrate": "Sr2Sn", "film": "Pt3Te4", "fit": 1}, "method": "One abrupt interface between two stoichiometric slabs in vacuum, at 0 K, with the film strained to the substrate. Indices are on the axes of each space group's standard setting. Each crystal was relaxed beforehand in r²SCAN+rVV10 in VASP. The learned potential PET-MAD ranked its faces and endings, and with D3 chose the arrangement, and but for magnetic metals and some other magnets set the film's thinning and inner displacements and each slab's far face, which DFT holds as they are. r²SCAN+rVV10 in our DFT code (PAW, 480 eV, dipole correction) relaxed up to 6 Å on each side of the interface, and the same atoms of each slab alone, for up to three pairs of endings. The values are those of the pair with the highest work of separation less the cost of its two cuts, which is the potential's less what the bare slabs gain in DFT. Band edges are those of the unstrained bulk crystals in HSE06, plus any spin–orbit shift from r²SCAN in VASP, lined up by the atoms' potentials in each slab's middle, and followed to the interface along any field there.", "check_against_measurements": {"summary": "The barriers were compared with published measurements on 249 pairs, whatever face was measured and with a pair's two barriers related by its measured gap, and were 0.45 eV off for electrons and 0.53 for holes (root mean square), with the largest misses on wide gaps. Their differences between two substrates under one metal beat predicting none, though for electrons only narrowly without the gaps of over 5 eV, but those between two metals on one substrate didn't: they were 0.44 eV off against 0.38, though 70% of those measured at 0.2 eV or more had the right sign. The works were compared with those of 62 pairs, mostly from liquid drops on ceramics or glass and then raised by 28% (the median by which the solid metals' calculated surface energies exceed their liquids' measured surface tensions), and were 0.76 J/m² too high on average, most of all on nitrides, SiC and diamond, and their differences were worse than predicting none (1.04 against 0.54 J/m²). The dipole is unchecked. Where two metals' barriers were calculated to differ by 0.65 eV or more, the measured difference was typically a third of that, so a ranking of metals is the calculation's, and may not hold in real contacts. The 25 electron barriers that were calculated at 0.6 eV or less, with 1.5 eV or more for holes, were 0.5 eV too low on average. About a fifth of the library was added after this comparison: most of its magnets, ordered alloys and semimetals, every crystal of over 24 atoms, and those with Pr, Nd or a noble gas. Eleven electron barriers with those metals, seven of them Cr's, were then 0.77 eV off, or 0.43 without Cr on BN, which was 2.2 eV too low. Three more were stopped unfinished.", "properties": {"electron barrier": {"bar": "missed, with an error in a change of substrate of 0.63 eV, against a bar of 0.40 and 1.31 for predicting no change", "least_change_taken_as_resolved": "0.65 eV"}, "hole barrier": {"bar": "missed, with an error in a change of substrate of 0.80 eV, against a bar of 0.40 and 1.71 for predicting no change", "least_change_taken_as_resolved": "0.8 eV"}}, "failed": {"a barrier's change between two metals on one substrate": "an error of 0.44 eV, against a bar of 0.40 and 0.38 for predicting no change", "work of separation": "an error in a change of 1.04 J/m², against a bar of 0.45 and 0.54 for predicting no change"}}, "known_limit": "Against measurements of liquid metals on crystals with a gap, this method's works of separation did worse than predicting no change. They are those of ideal, clean faces, and can be many times the measured ones, above all on diamond, SiC and nitrides.", "warnings": ["Nothing tests how far the two crystals would react in time, or whether this interface could be grown. Other faces, endings or oxygen contents can give very different values."], "caution": "Some of these results are doubtful; see the notes after them.", "substrate": {"formula": "Sr2Sn", "space_group": "Pnma", "lattice_lengths_A": [8.388, 5.35, 10.078], "face": "(101)", "cells_in_the_ending": 1, "outer_planes_before_relaxing": "Sr, Sn at 0.4 Å, Sr at 1.0 Å, Sr₂ at 1.5 Å", "on_the_relaxed_bare_face": "each element's outermost atom lies at a depth of 0.0 Å for Sr and 0.5 Å for Sn", "hse06_gap_eV": 0.53, "r2scan_rvv10_gap_without_spin_orbit_coupling_eV": 0.47, "spin_orbit_coupling_included": true, "bare_ionisation_energy_eV": 3.15, "bare_electron_affinity_eV": 2.62}, "film": {"formula": "Pt3Te4", "space_group": "R-3m", "lattice_lengths_A": [3.997, 3.997, 36.232], "face": "(0001)", "cells_in_the_ending": 1, "outer_planes_before_relaxing": "Te, Pt at 1.2 Å, Pt at 2.7 Å", "on_the_relaxed_bare_face": "each element's outermost atom lies at a depth of 0.0 Å for Te and 1.2 Å for Pt", "note": "The lattice lengths are the unstrained crystal's, and the bare levels the strained film's.", "bare_work_function_eV": 4.77}, "fit": "10 cells of Pt₃Te₄(0001) on 2 of Sr₂Sn(101), with [41-50] along [010], in 140.3 Å² and 166 atoms; the film is strained by +3.7% and −2.2% in the plane and −0.5% along its normal", "values": {"electron_barrier_eV": 0.3, "hole_barrier_eV": 0.22, "work_of_separation_J_per_m2": 1.28, "shortest_distance_across_A": 2.95, "interface_dipole_eV": 1.84}, "standard_errors": {"work_of_separation_J_per_m2": 0.08, "interface_dipole_eV": 0.01, "shortest_distance_across_A": 0.01}, "definitions": {"electron_barrier_eV": "The substrate's conduction edge less the Fermi level.", "hole_barrier_eV": "The Fermi level less the substrate's valence edge.", "work_of_separation_J_per_m2": "The energy to part the interface into two relaxed slabs, with the film still strained.", "shortest_distance_across_A": "The shortest distance between an atom of the substrate and one of the film.", "interface_dipole_eV": "How far joining raises the film's levels against the substrate's, from where a common vacuum level puts them.", "standard_errors": "Rough allowances for tied endings, a field in a slab, charge in r²SCAN's bands or a semimetal's gap on the k-mesh. They aren't statistical, and leave out the method's own error."}, "search": ["the learned potential PET-MAD, with D3's dispersion, relaxed 64 placings of 4 pairs of endings, and has a work of separation of 1.28 J/m² for this one", "Sr₂Sn ends, before relaxing and in one cell of its face, in Sr, Sn at 0.4 Å, Sr at 1.0 Å, Sr₂ at 1.5 Å", "Pt₃Te₄ ends, before relaxing and in one cell of its face, in Te, Pt at 1.2 Å, Pt at 2.7 Å"], "other_endings": ["in the same DFT with Sr₂Sn ending in SrSn, Sr at 0.4 Å, Sr at 0.8 Å, Sn at 1.4 Å, which ranks 0.07 J/m² behind: electron barrier 0.31 eV, hole barrier 0.22 eV, dipole +1.86 eV and work of separation 1.13 J/m², with a bare ionisation energy of 3.12 eV for Sr₂Sn and Te–Sn nearest across (its joined cell's furthest atom, of Sn, moved 0.79 Å)", "in the same DFT with Pt₃Te₄ ending in Te, Pt at 1.4 Å, Te at 2.8 Å, which ranks 0.22 J/m² behind: electron barrier 0.31 eV, hole barrier 0.21 eV, dipole +1.72 eV and work of separation 1.06 J/m², with a bare work function of 4.66 eV for Pt₃Te₄ and Te–Sn nearest across (its joined cell's furthest atom, of Sr, moved 1.35 Å; less sure, for states deep in a bare slab's gap and a rearranged joined cell)", "another pair of endings ties with the first, in this ranking or in the potential's alone, so its values could have come first"], "bonding": "shortest distance across 2.95 Å (Te–Sn, the film's atom first); contacts within 1.17 times their covalent radii and 0.7 Å of both atoms' shortest: Te–Sn 1.4 per nm² at 2.95–2.98 Å, Te–Sr 15.0 per nm² at 3.07–3.71 Å, Pt–Sr 3.6 per nm² at 3.47–3.72 Å", "structure": {"cell_A": [[-10.701, 0.0, 0.0], [-5.35, -13.112, 0.0], [0.0, 0.0, 50.4]], "symbols": "Sr Sn Sr Sr Sr Sn Sn Sr Sr Sr Sn Sr Sr Sn Sr Sr Sr Sn Sn Sr Sr Sr Sn Sr Sr Sn Sr Sr Sr Sn Sn Sr Sr Sr Sn Sr Sr Sn Sr Sr Sr Sn Sn Sr Sr Sr Sn Sr Sr Sn Sr Sr Sr Sn Sn Sr Sr Sr Sn Sr Sr Sn Sr Sr Sr Sn Sn Sr Sr Sr Sn Sr Sr Sn Sr Sr Sr Sn Sn Sr Sr Sr Sn Sr Sr Sn Sr Sr Sr Sn Sn Sr Sr Sr Sn Sr Te Pt Te Te Pt Pt Te Te Pt Te Te Pt Pt Te Te Pt Te Te Pt Pt Te Te Pt Te Te Pt Pt Te Te Pt Te Te Pt Pt Te Te Pt Te Te Pt Pt Te Te Pt Te Te Pt Pt Te Te Pt Te Te Pt Pt Te Te Pt Te Te Pt Pt Te Te Pt Te Te Pt Pt Te", "substrate_atoms": 96, "positions_from_the_learned_potential_A": [[-9.37, -2.54, 7.44], [-6.68, -9.73, 8.08], [-9.36, -7.91, 7.86], [-6.69, -5.07, 8.99], [-9.36, -11.69, 8.81], [-6.69, -1.56, 9.12], [-9.36, -5.81, 10.88], [-6.69, -8.62, 11.1], [-9.36, -2.25, 11.38], [-6.69, -12.46, 11.68], [-9.36, -10.64, 12.35], [-6.69, -4.84, 12.74], [-9.36, -7.66, 13.8], [-6.69, -1.86, 14.18], [-9.36, -13.07, 14.75], [-6.69, -10.22, 15.19], [-9.36, -3.9, 15.46], [-6.69, -6.76, 15.56], [-9.36, -11.11, 17.42], [-6.69, -0.86, 17.52], [-9.36, -7.65, 17.8], [-6.69, -4.8, 18.23], [-9.36, -2.9, 18.8], [-6.69, -10.21, 19.18], [-9.36, -13.03, 20.24], [-6.69, -7.23, 20.63], [-9.36, -5.33, 21.2], [-6.69, -2.48, 21.63], [-9.36, -9.26, 21.91], [-6.69, -12.13, 22.01], [-9.36, -3.37, 23.87], [-6.69, -6.23, 23.97], [-9.36, -13.01, 24.24], [-6.69, -10.16, 24.68], [-9.36, -8.27, 25.25], [-6.69, -2.46, 25.63], [-9.36, -5.28, 26.69], [-6.66, -12.56, 27.06], [-9.35, -10.66, 27.93], [-6.65, -7.8, 27.85], [-9.34, -1.55, 28.06], [-6.68, -4.13, 28.52], [-9.45, -7.84, 29.77], [-6.09, -11.13, 31.07], [-9.21, -4.32, 30.79], [-6.28, -1.55, 31.04], [-9.31, -0.56, 31.01], [-6.73, -7.39, 31.59], [-4.02, -2.54, 7.44], [-12.03, -9.73, 8.08], [-4.01, -7.91, 7.86], [-12.04, -5.07, 8.99], [-14.71, -11.69, 8.81], [-1.34, -1.56, 9.12], [-4.01, -5.81, 10.88], [-12.04, -8.62, 11.1], [-4.01, -2.25, 11.38], [-12.04, -12.46, 11.68], [-14.71, -10.64, 12.35], [-12.04, -4.84, 12.74], [-4.01, -7.66, 13.8], [-1.34, -1.86, 14.18], [-14.71, -13.07, 14.75], [-12.04, -10.22, 15.19], [-4.01, -3.9, 15.46], [-12.04, -6.76, 15.56], [-14.71, -11.11, 17.42], [-1.34, -0.86, 17.52], [-4.01, -7.65, 17.8], [-12.04, -4.8, 18.23], [-4.01, -2.9, 18.8], [-12.04, -10.21, 19.18], [-14.71, -13.03, 20.24], [-12.04, -7.23, 20.63], [-4.01, -5.33, 21.2], [-1.34, -2.48, 21.63], [-4.01, -9.26, 21.91], [-12.04, -12.13, 22.01], [-4.01, -3.37, 23.87], [-12.04, -6.23, 23.97], [-14.71, -13.01, 24.24], [-12.04, -10.16, 24.68], [-4.01, -8.27, 25.25], [-1.34, -2.46, 25.63], [-4.01, -5.28, 26.69], [-11.98, -12.58, 26.93], [-14.64, -10.81, 27.72], [-12.1, -7.82, 27.77], [-3.98, -1.42, 28.08], [-12.1, -4.21, 28.58], [-3.99, -8.35, 29.9], [-12.09, -10.53, 31.09], [-4.29, -4.91, 30.59], [-1.7, -1.96, 31.18], [-9.19, -12.48, 30.8], [-12.11, -6.6, 31.26], [-4.74, -2.58, 42.96], [-3.28, -4.37, 41.57], [-5.58, -4.83, 40.2], [-4.66, -2.78, 37.42], [-3.16, -4.53, 36.18], [-2.25, -2.36, 34.75], [-4.48, -2.9, 33.45], [-7.95, -5.21, 42.96], [-6.49, -6.99, 41.57], [-8.79, -7.45, 40.2], [-7.87, -5.31, 37.48], [-6.37, -7.08, 36.27], [-5.45, -4.97, 34.78], [-7.78, -5.35, 33.65], [-11.69, -3.9, 42.96], [-10.24, -5.68, 41.57], [-12.53, -6.14, 40.2], [-11.62, -4.04, 37.46], [-10.13, -5.82, 36.24], [-9.28, -3.62, 34.83], [-11.48, -4.19, 33.49], [-7.41, -9.14, 42.96], [-5.96, -10.92, 41.57], [-8.25, -11.39, 40.2], [-7.32, -9.2, 37.53], [-5.84, -11.02, 36.37], [-4.92, -8.9, 34.84], [-7.22, -9.52, 33.76], [-11.16, -7.83, 42.96], [-9.7, -9.61, 41.57], [-12.0, -10.08, 40.2], [-11.06, -7.92, 37.49], [-9.6, -9.73, 36.3], [-8.63, -7.58, 34.83], [-10.85, -8.2, 33.63], [-4.2, -6.52, 42.96], [-13.45, -8.3, 41.57], [-5.04, -8.77, 40.2], [-4.06, -6.67, 37.43], [-13.3, -8.46, 36.23], [-12.37, -6.34, 34.76], [-3.98, -6.78, 33.55], [-10.62, -11.76, 42.96], [-3.82, -0.43, 41.57], [-6.11, -0.9, 40.2], [-10.48, -11.9, 37.46], [-3.72, -0.65, 36.25], [-8.16, -11.58, 34.98], [-10.31, -12.12, 33.53], [-14.37, -10.45, 42.96], [-12.91, -12.23, 41.57], [-15.21, -12.7, 40.2], [-14.21, -10.59, 37.49], [-12.74, -12.4, 36.26], [-11.86, -10.28, 34.77], [-14.2, -10.73, 33.65], [-8.48, -1.27, 42.96], [-7.03, -3.06, 41.57], [-9.32, -3.52, 40.2], [-8.41, -1.41, 37.46], [-6.95, -3.19, 36.22], [-5.99, -1.09, 34.72], [-8.37, -1.45, 33.63], [-6.88, -13.07, 42.96], [-10.77, -1.74, 41.57], [-2.37, -2.21, 40.2], [-1.47, -0.08, 37.52], [-10.73, -1.89, 36.29], [-15.09, -12.8, 34.98], [-1.27, -0.14, 33.73]], "relaxed_positions_A": [[-9.37, -2.54, 7.44], [-6.68, -9.73, 8.08], [-9.36, -7.91, 7.86], [-6.69, -5.07, 8.99], [-9.36, -11.69, 8.81], [-6.69, -1.56, 9.12], [-9.36, -5.81, 10.88], [-6.69, -8.62, 11.1], [-9.36, -2.25, 11.38], [-6.69, -12.46, 11.68], [-9.36, -10.64, 12.35], [-6.69, -4.84, 12.74], [-9.36, -7.66, 13.8], [-6.69, -1.86, 14.18], [-9.36, -13.07, 14.75], [-6.69, -10.22, 15.19], [-9.36, -3.9, 15.46], [-6.69, -6.76, 15.56], [-9.36, -11.11, 17.42], [-6.69, -0.86, 17.52], [-9.36, -7.65, 17.8], [-6.69, -4.8, 18.23], [-9.36, -2.9, 18.8], [-6.69, -10.21, 19.18], [-9.36, -13.03, 20.24], [-6.69, -7.23, 20.63], [-9.36, -5.33, 21.2], [-6.69, -2.48, 21.63], [-9.36, -9.26, 21.91], [-6.69, -12.13, 22.01], [-9.36, -3.37, 23.87], [-6.69, -6.23, 23.97], [-9.36, -13.01, 24.24], [-6.69, -10.16, 24.68], [-9.36, -8.27, 25.25], [-6.69, -2.46, 25.63], [-9.36, -5.28, 26.69], [-6.68, -12.56, 27.06], [-9.37, -10.69, 27.92], [-6.64, -7.82, 27.88], [-9.34, -1.56, 28.06], [-6.71, -4.16, 28.51], [-9.48, -7.97, 29.86], [-6.11, -11.13, 31.05], [-9.21, -4.3, 30.81], [-6.28, -1.55, 31.07], [-9.31, -0.58, 31.02], [-6.75, -7.39, 31.63], [-4.02, -2.54, 7.44], [-12.03, -9.73, 8.08], [-4.01, -7.91, 7.86], [-12.04, -5.07, 8.99], [-14.71, -11.69, 8.81], [-1.34, -1.56, 9.12], [-4.01, -5.81, 10.88], [-12.04, -8.62, 11.1], [-4.01, -2.25, 11.38], [-12.04, -12.46, 11.68], [-14.71, -10.64, 12.35], [-12.04, -4.84, 12.74], [-4.01, -7.66, 13.8], [-1.34, -1.86, 14.18], [-14.71, -13.07, 14.75], [-12.04, -10.22, 15.19], [-4.01, -3.9, 15.46], [-12.04, -6.76, 15.56], [-14.71, -11.11, 17.42], [-1.34, -0.86, 17.52], [-4.01, -7.65, 17.8], [-12.04, -4.8, 18.23], [-4.01, -2.9, 18.8], [-12.04, -10.21, 19.18], [-14.71, -13.03, 20.24], [-12.04, -7.23, 20.63], [-4.01, -5.33, 21.2], [-1.34, -2.48, 21.63], [-4.01, -9.26, 21.91], [-12.04, -12.13, 22.01], [-4.01, -3.37, 23.87], [-12.04, -6.23, 23.97], [-14.71, -13.01, 24.24], [-12.04, -10.16, 24.68], [-4.01, -8.27, 25.25], [-1.34, -2.46, 25.63], [-4.01, -5.28, 26.69], [-12.0, -12.58, 26.93], [-14.66, -10.8, 27.71], [-12.13, -7.82, 27.78], [-4.0, -1.44, 28.07], [-12.09, -4.23, 28.58], [-3.99, -8.35, 29.94], [-12.12, -10.57, 31.08], [-4.31, -4.92, 30.59], [-1.71, -1.98, 31.2], [-9.2, -12.48, 30.77], [-12.11, -6.6, 31.29], [-4.71, -2.62, 42.91], [-3.26, -4.4, 41.52], [-5.55, -4.87, 40.14], [-4.62, -2.81, 37.43], [-3.12, -4.58, 36.21], [-2.24, -2.37, 34.77], [-4.46, -2.95, 33.47], [-7.92, -5.24, 42.91], [-6.47, -7.02, 41.52], [-8.76, -7.49, 40.14], [-7.85, -5.32, 37.51], [-6.36, -7.11, 36.31], [-5.43, -5.02, 34.81], [-7.77, -5.34, 33.7], [-11.67, -3.93, 42.91], [-10.22, -5.71, 41.52], [-12.51, -6.18, 40.14], [-11.6, -4.04, 37.48], [-10.11, -5.82, 36.28], [-9.27, -3.62, 34.87], [-11.46, -4.19, 33.52], [-7.39, -9.17, 42.91], [-5.94, -10.96, 41.52], [-8.23, -11.42, 40.14], [-7.32, -9.21, 37.56], [-5.84, -11.03, 36.41], [-4.92, -8.91, 34.87], [-7.21, -9.53, 33.79], [-11.13, -7.86, 42.91], [-9.68, -9.65, 41.52], [-11.97, -10.11, 40.14], [-11.05, -7.94, 37.48], [-9.59, -9.74, 36.32], [-8.61, -7.58, 34.85], [-10.81, -8.23, 33.61], [-4.18, -6.55, 42.91], [-13.43, -8.33, 41.52], [-5.02, -8.8, 40.14], [-4.04, -6.7, 37.43], [-13.27, -8.49, 36.22], [-12.34, -6.36, 34.75], [-3.96, -6.81, 33.55], [-10.6, -11.8, 42.91], [-3.8, -0.47, 41.52], [-6.09, -0.93, 40.14], [-10.47, -11.92, 37.46], [-3.7, -0.66, 36.28], [-8.15, -11.59, 35.0], [-10.27, -12.14, 33.53], [-14.34, -10.49, 42.91], [-12.89, -12.27, 41.52], [-15.18, -12.73, 40.14], [-14.2, -10.61, 37.49], [-12.72, -12.42, 36.26], [-11.84, -10.31, 34.75], [-14.2, -10.74, 33.66], [-8.46, -1.31, 42.91], [-7.01, -3.09, 41.52], [-9.3, -3.56, 40.14], [-8.38, -1.42, 37.47], [-6.92, -3.21, 36.25], [-5.97, -1.12, 34.73], [-8.37, -1.45, 33.67], [-6.85, -13.11, 42.91], [-10.75, -1.78, 41.52], [-2.34, -2.24, 40.14], [-1.46, -0.09, 37.55], [-10.71, -1.88, 36.33], [-15.09, -12.8, 35.0], [-1.26, -0.15, 33.77]], "largest_force_eV_per_A": 0.018}, "notes_on_the_results": {"warnings": ["Alone, the slab of Sr₂Sn has states deep in its gap, as a face that isn't fully reconstructed does. Its bare levels, the dipole and the work may therefore be far from a real surface's, and so may the line-up where the crystals hardly bond.", "The joined cell has rearranged, moving an atom of Sn in Sr₂Sn by 1.5 Å, and another search could end elsewhere."]}, "run_times": ["structure search with the learned potential PET-MAD and D3 (166 atoms): 210 s on 16 vCPUs (Intel Xeon).", "r²SCAN+rVV10 potentials and edges of a bulk crystal in our DFT code (12 atoms): 5 s on 16 vCPUs (AMD EPYC).", "HSE06 band edges of a bulk crystal in our DFT code (12 atoms): 15 s on 16 vCPUs (Intel Xeon).", "r²SCAN+rVV10 relaxation of a slab in our DFT code, 7 runs (70 to 166 atoms): 90 to 1,666 s each on 16 vCPUs (AMD EPYC, Intel Xeon).", "r²SCAN+rVV10 single point of a slab in our DFT code, 5 runs (96 to 166 atoms): 103 to 1,067 s each on 60 vCPUs (Intel Xeon).", "r²SCAN+rVV10 single point of a slab in our DFT code, 2 runs (70 atoms): 138 to 395 s each on 16 vCPUs (Intel Xeon)."]}